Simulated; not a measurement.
{"formula": "Cs3CrS3", "space_group": "Cmce", "property": "orbital make-up of the electronic states", "method": {"name": "r²SCAN+rVV10, with Löwdin's projections of the states", "program": "our DFT code", "known_error": "In our tests on 61 crystals, our DFT code and VASP agreed within 0.05 eV on a centre and 1 point on a share nine times in ten, but another choice of orbitals often changes a share by 10 to 60% of itself, and typically moves a centre by 0.1 eV, or by 0.3 for an early metal's d and 0.7 for a metal's p."}, "notes": ["Our DFT code projects the states on free atoms' orbitals, made orthogonal by Löwdin's method, and our own script averages over energy, so counts and shares are approximate.", "A shell's centre is the mean energy of the middle 80% of its filled states, over all its element's atoms, and its marks are the means around their 10% and 90% points. Its count includes its share of the bonds, so a formally empty shell has one too.", "Energies are from the valence-band top, and states are counted down to −17 eV. A shell may have gaps between its marks, so its centre is a mean and needn't be a level. Weight in a distant band can pull a mark far out, and the centre too.", "The shares of the highest filled and the lowest empty state are means over any states that are degenerate with them. Those within 0.3 eV can differ, since a flatter band nearby can outweigh that state.", "The rest of the states lies in shells that aren't named, such as most elements' outer s, or in no orbital, as between the atoms. Most metals' empty p shells aren't projected on, so their neighbours' counts and shares take in part of that weight.", "The empty d shell of Cs isn't projected on, so the other atoms' shares take in part of that weight.", "These states are calculated without spin–orbit coupling, which would split Cs 5p.", "The remaining notes are on the crystal's structure and ground state.", "Without a U, the gap in r²SCAN+rVV10 of a compound with moments on an open d shell can be several times too narrow.", "r²SCAN+rVV10 can choose the wrong magnetic order, or give one to a crystal that really has none."], "caution": "The crystal's structure or ground state is in some doubt; see the notes after the results.", "values": {"filled_shells": {"Cs 5p": {"electrons_per_atom": 6.0, "centre_eV": -9.29, "lower_mark_eV": -9.7, "upper_mark_eV": -9.0}, "Cr 3d": {"electrons_per_atom": 4.7, "centre_eV": -2.47, "lower_mark_eV": -5.1, "upper_mark_eV": -0.3}, "S 3p": {"electrons_per_atom": 5.1, "centre_eV": -2.61, "lower_mark_eV": -4.1, "upper_mark_eV": -1.2}}, "shares_within_0.3_eV_of_the_valence_band_top_percent": {"Cr 3d": 48, "S 3p": 43, "the rest": 8}, "shares_within_0.3_eV_of_the_conduction_band_bottom_percent": {"Cr 3d": 49, "S 3p": 36, "the rest": 14}, "shares_of_the_highest_filled_state_percent": {"Cr 3d": 48, "S 3p": 40, "the rest": 11}, "shares_of_the_lowest_empty_state_percent": {"Cr 3d": 48, "S 3p": 32, "the rest": 20}, "other_spins_edge_below_the_valence_band_top_eV": 1.31, "other_spins_edge_above_the_conduction_band_bottom_eV": 0.79, "top_and_bottom_have_opposite_spins": false}, "structure": {"cell": {"a": 19.669, "b": 7.18, "c": 13.357}, "sites": [["Cs", "8f", 0, 0.1225, 0.1881], ["Cs", "16g", 0.1783, 0.14, 0.8731], ["Cr", "8d", 0.4235, 0, 0], ["S", "8f", 0, 0.2142, 0.4408], ["S", "16g", 0.1449, 0.1289, 0.6173]], "relaxed_in": "r²SCAN+rVV10", "starting_structure": "a guess, made by putting other elements into another crystal's structure, and relaxing or resizing it with learned potentials"}, "ground_state": {"method": "r²SCAN+rVV10", "program": "our DFT code", "energy_above_hull_meV_per_atom": 0, "magnetic_order": "ferromagnetic", "kind_of_order_is_decided_in_this_method": false}, "notes_on_the_results": {"notes": ["The highest energy at which Cs 5p holds most of the states is −8.80 eV, and the next band begins 3.85 eV above that.", "The remaining notes are on the crystal's structure and ground state.", "The magnetic order is undecided, since the lowest states are too close to rank with confidence."]}, "run_times": {"this_property": ["Our DFT code, r²SCAN+rVV10 single point with density of states (28 atoms, 75 k-points, 405-point k-mesh for the density of states, spin-polarised): 7.8 min on 16 vCPUs (Intel Xeon)."]}}